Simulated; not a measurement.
{"formula": "Hf2Ga5", "space_group": "P4/mbm", "property": "plasma frequency and Fermi velocity", "method": {"name": "r²SCAN", "program": "The DFT code and BoltzTraP2 26.3.1", "known_error": "In our tests on 28 metals, its plasma frequencies missed the measured ones by 13% in the median and were mostly too high, most of all in the magnets Fe and FeSn, at 1.7 and 2.6 times the measured."}, "notes": ["BoltzTraP2 interpolated the bands from 1408 irreducible k-points. The sums over the Fermi surface are at 300 K, without spin–orbit coupling. The plasma frequency is Drude's, unscreened. All electrons are taken to have one mean free path λ, which isn't calculated. Correlations that make electrons heavier are left out."], "values": {"plasma_frequency_eV": 3.14, "rms_fermi_velocity_1e5_m_per_s": 3.2, "resistivity_times_mean_free_path_1e-16_ohm_m2": 19.2, "lowest_plasma_frequency_eV": 2.56, "highest_plasma_frequency_eV": 4.05, "resistivity_times_mean_free_path_along_best_axis_1e-16_ohm_m2": 12.9, "resistivity_times_mean_free_path_along_worst_axis_1e-16_ohm_m2": 25.5}, "structure": {"cell": {"a": 9.328, "c": 2.946}, "sites": [["Hf", "4g", 0.1823, 0.6823, 0], ["Ga", "2c", 0, 0.5, 0.5], ["Ga", "8j", 0.0574, 0.2046, 0.5]], "relaxed_in": "r²SCAN", "starting_structure": "a guess, made by putting other elements into another crystal's structure, and relaxing or resizing it with learned potentials"}, "ground_state": {"method": "r²SCAN", "program": "dft", "energy_above_hull_meV_per_atom": 113, "magnetic_order": "none"}, "notes_on_the_results": {"notes": ["The plasma frequency is 2.56 eV in the ab plane and 4.05 along c, with a root mean square of 3.14. On their own k-mesh, these sums have 0.67 states per eV and atom at the Fermi level.", "The resistivity times λ is 25.5 × 10⁻¹⁶ Ω m² in the ab plane and 12.9 along c, with a harmonic mean of 19.2."]}, "run_times": {"this_property": ["r²SCAN single point with band energies, 10 runs (14 atoms, 162 k-points): from 5 s (bands at 45 k-points) to 92 s (bands at 561 k-points) on 16 vCPUs, summing to 6.5 min.", "BoltzTraP2, band interpolation and Boltzmann transport, 5 runs (14 atoms, 8 bands): from 5 s (45 irreducible k-points) to 17 s (1,408 irreducible k-points) on 4 vCPUs (AMD EPYC), summing to 41 s.", "Together these used 1.8 vCPU-hours."]}}